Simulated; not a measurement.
{"subject": "Segregation of S to the (20-21)[1-210] symmetric tilt boundary of Ru (hcp)", "series": ["Guests at the (20-21)[1-210] symmetric tilt boundary of Ru (hcp), in which the guest changes", "S at the grain boundaries of Ru (hcp), in which the boundary changes", "S at the (20-21)[1-210] symmetric tilt boundary of hcp metals, in which the host changes"], "method": "Plane-wave PAW r²SCAN, at a cutoff of 450 eV, with no spin–orbit coupling, zero-point energy or entropy. The periodic cell has 132 sites and one guest for every 0.72 nm² of the boundary, 8.1 Å from its images. Its size is fixed, and its second boundary, whose atoms are held, is 12.5 Å away. The learned potential PET-MAD proposed forms at the boundary from 63 starts. r²SCAN relaxed 7 of those forms, mostly the likeliest to be lowest. The perfect crystal, in a cell of 96 sites, was searched likewise. The starts had the guest both on sites and in holes, and an atom that it replaces goes to the perfect crystal. A guest beside a vacancy wasn't tried, and a large one may lie lower there. Relaxations ran to 0.015 eV/Å, looser than the program's default, on 5 k-points with a Gaussian smearing of 0.25 eV. Each energy is a single point on 33 k-points, at a smearing of 0.15 eV, with a search for lower electronic states, extrapolated to no smearing. In those the program solves a few k-points and interpolates to the rest, which isn't its default, and the search's trials take a coarser mesh. The other cells' meshes are about as dense. The other methods are such single points on r²SCAN's lowest structures, scaled to their own volume of Ru: PBEsol (360 eV, lengths × 0.9954) and RPBE (360 eV, lengths × 1.0116). Neighbours are an element's atoms up to 1.25 times as far as its nearest. A segregation energy is a form's energy less that of the guest's lowest form in the perfect crystal, so a negative one means that the boundary binds it. Whether the guest would dissolve or precipitate isn't tested.", "known_errors": "In our tests on 14 cases in metals, twice the area moved the lowest segregation energy by 0.04 eV on average (6% of the mean size, and at most 0.20 eV), and the change in the work of separation by 0.05 eV on average (5% of the mean size, and at most 0.39 eV). Harder searches on other potentials found a form over 0.05 eV lower, in the bulk or at the boundary, in none of 40 random cases, and on the faces in 1 of 40.", "lab_check": "This sort missed its lab check, of segregation energies in metals. Differences between guests' enthalpies in one metal were off by 0.43 eV, or 139% of their measured size. The median of three of our higher-energy boundaries stood for a polycrystal. Ours is the lowest site's energy at 0 K, while a measurement is made hot, and averages over many sites.", "clean_boundary": {"method": "r²SCAN", "crystal": "hcp", "disorientation_deg": 30.73, "energy_J_m2": 1.03, "excess_volume_A": 0.12, "work_of_separation_J_m2": 5.5, "roomiest_hole_radius_A": 2.03, "roomiest_hole_radius_in_the_bulk_A": 1.89, "repeat_in_coincidence_cells": 1, "found_by": "A search of 1,447 trials on interatomic potentials, ranked by the learned PET-MAD, varied the grains' slide, the boundary's number of atoms and its repeat, at the crystal's composition. r²SCAN relaxed the lowest candidates, and this is the lowest of those that ended soundly, or the simplest that ties with it."}, "in_the_perfect_crystal": [{"form": "in place of Ru", "r²SCAN": {"site_without_the_guest": {"neighbours": "12 Ru at a mean 2.67 Å", "Voronoi_volume_A3": 13.5}, "guest_off_that_site_A": 0.47, "guest_to_neighbours_A": {"Ru": [2.36, 2.37, 2.53, 2.53, 2.54, 2.54, 2.8, 2.81]}, "guest_Voronoi_volume_A3": 13.7, "largest_move_of_the_host_A": 0.06, "guest_Bader_charge_e": -0.56}}], "at_the_boundary": [{"form": "in place of Ru, 1.2 Å from the plane", "such_places_per_nm2": 8.37, "r²SCAN": {"site_without_the_guest": {"neighbours": "10 Ru at a mean 2.62 Å", "Voronoi_volume_A3": 13.9}, "guest_off_that_site_A": 0.31, "guest_to_neighbours_A": {"Ru": [2.41, 2.42, 2.43, 2.47, 2.47, 2.66, 2.66, 2.81, 2.81]}, "guest_Voronoi_volume_A3": 13.5, "largest_move_of_the_host_A": 0.15, "guest_Bader_charge_e": -0.63, "segregation_energy_eV": -1.59}}, {"form": "in place of Ru, 1.3 Å from the plane", "such_places_per_nm2": 8.37, "r²SCAN": {"site_without_the_guest": {"neighbours": "11 Ru at a mean 2.65 Å", "Voronoi_volume_A3": 13.9}, "guest_off_that_site_A": 0.53, "guest_to_neighbours_A": {"Ru": [2.31, 2.4, 2.47, 2.48, 2.71, 2.81]}, "guest_Voronoi_volume_A3": 14.5, "largest_move_of_the_host_A": 0.05, "guest_Bader_charge_e": -0.57, "segregation_energy_eV": -0.86}}, {"form": "in place of Ru, on the plane (the roomiest site)", "such_places_per_nm2": 4.18, "r²SCAN": {"site_without_the_guest": {"neighbours": "12 Ru at a mean 2.73 Å", "Voronoi_volume_A3": 14.7}, "guest_off_that_site_A": 0.57, "guest_to_neighbours_A": {"Ru": [2.32, 2.43, 2.44, 2.6, 2.61, 2.7, 2.81, 2.84]}, "guest_Voronoi_volume_A3": 14.9, "largest_move_of_the_host_A": 0.09, "guest_Bader_charge_e": -0.57, "segregation_energy_eV": -0.86}}, {"form": "in place of Ru, on the plane", "such_places_per_nm2": 4.18, "r²SCAN": {"site_without_the_guest": {"neighbours": "12 Ru at a mean 2.66 Å", "Voronoi_volume_A3": 13.4}, "guest_off_that_site_A": 0.6, "guest_to_neighbours_A": {"Ru": [2.26, 2.26, 2.56, 2.56, 2.57, 2.57]}, "guest_Voronoi_volume_A3": 13.5, "largest_move_of_the_host_A": 0.12, "guest_Bader_charge_e": -0.54, "segregation_energy_eV": -0.65}}, {"form": "interstitial, on the plane", "such_places_per_nm2": 4.18, "r²SCAN": {"nearest_site_of_the_clean_cell_A": 1.96, "guest_to_neighbours_A": {"Ru": [2.17, 2.17, 2.17, 2.17, 2.17, 2.17, 2.6]}, "guest_Voronoi_volume_A3": 10.1, "largest_move_of_the_host_A": 0.2, "guest_Bader_charge_e": -0.58, "segregation_energy_eV": -0.59}}, {"form": "in place of Ru, 3.4 Å from the plane (the tightest site)", "such_places_per_nm2": 8.37, "r²SCAN": {"site_without_the_guest": {"neighbours": "12 Ru at a mean 2.66 Å", "Voronoi_volume_A3": 13.3}, "guest_off_that_site_A": 0.48, "guest_to_neighbours_A": {"Ru": [2.33, 2.33, 2.49, 2.49, 2.59, 2.59, 2.83, 2.83]}, "guest_Voronoi_volume_A3": 13.4, "largest_move_of_the_host_A": 0.09, "guest_Bader_charge_e": -0.58, "segregation_energy_eV": -0.41}}, {"form": "in place of Ru, 2.2 Å from the plane", "such_places_per_nm2": 8.37, "r²SCAN": {"site_without_the_guest": {"neighbours": "12 Ru at a mean 2.67 Å", "Voronoi_volume_A3": 13.5}, "guest_off_that_site_A": 0.48, "guest_to_neighbours_A": {"Ru": [2.35, 2.36, 2.49, 2.5, 2.56, 2.56, 2.82, 2.84]}, "guest_Voronoi_volume_A3": 13.6, "largest_move_of_the_host_A": 0.09, "guest_Bader_charge_e": -0.58, "segregation_energy_eV": -0.39}}], "lowest_form": {"segregation_energy_eV": {"r²SCAN": -1.59, "PBEsol": -1.59, "RPBE": -1.43}, "agreement": "The methods agree on the sign. In r²SCAN, PBEsol and RPBE the boundary binds the guest. They span 0.16 eV, or 10% of the largest."}, "cohesion": {"method": "The cell is parted at the weakest cut that was found for the clean boundary (others may be as weak) by 13 Å of vacuum, with a dipole correction, and relaxed. The change in the work of separation is the guest's energy on the faces less that in its lowest form at the boundary (Rice and Wang's measure), so a positive one strengthens it and a negative one embrittles it. This is ideal brittle parting, with no plasticity, and it matters only as far as the guest gathers there. r²SCAN relaxed 4 of the potential's forms on the faces.", "lab_check": "This sort passed its lab check, of the sign of a guest's effect on cohesion in metals. Most of those measurements are loose, and the size of the change is unchecked.", "doubts": ["Some of these results are doubtful; see the notes after them."], "with_the_guest_in_its_lowest_form_on_or_just_under_either_face": {"form": "added, 0.8 Å beyond the outermost plane of a face", "r²SCAN": {"guest_to_neighbours_A": {"Ru": [2.35, 2.35, 2.41, 2.41]}, "largest_move_of_the_host_A": 0.09, "guest_Bader_charge_e": -0.56, "change_in_work_function_eV": 0.02, "segregation_energy_eV": -5.13}, "change_in_work_of_separation_eV_per_guest": {"r²SCAN": -3.53, "PBEsol": -3.38, "RPBE": -3.39}, "at_this_coverage": {"r²SCAN": {"J_m2": -0.79, "percent_of_the_clean_work": -14.3}}, "agreement": "The methods agree on the sign. In r²SCAN, PBEsol and RPBE it lowers the work of separation of the boundary. They span 0.15 eV, or 4% of the largest."}, "with_the_guest_left_where_that_cut_finds_it": {"form": "0.8 Å beyond the outermost plane of a face, with one Ru site left empty on the other face", "r²SCAN": {"site_without_the_guest": {"neighbours": "8 Ru at a mean 2.63 Å"}, "guest_to_neighbours_A": {"Ru": [2.35, 2.35, 2.41, 2.41]}, "largest_move_of_the_host_A": 0.11, "guest_Bader_charge_e": -0.56, "change_in_work_function_eV": 0.02, "segregation_energy_eV": -4.14}, "change_in_work_of_separation_eV_per_guest": {"r²SCAN": -2.54, "PBEsol": -2.3, "RPBE": -2.47}, "at_this_coverage": {"r²SCAN": {"J_m2": -0.57, "percent_of_the_clean_work": -10.3}}, "agreement": "The methods agree on the sign. In r²SCAN, PBEsol and RPBE it lowers the work of this parting, which isn't the easiest. They span 0.24 eV, or 9% of the largest."}, "notes_on_the_results": {"doubts": ["In r²SCAN, on the faces, the cell without the guest is magnetic, which may be an artefact."]}}, "structure": {"about": "The lowest form at the boundary, relaxed in r²SCAN, in Å, from the guest outwards. The boundary is normal to z.", "cell": [[8.112, 0.0, 0.0], [-4.056, 8.84, 0.0], [0.0, 0.0, 25.071]], "atoms": "S 0.00 0.00 0.00; Ru 0.00 0.27 2.39; Ru 1.36 -2.01 0.04; Ru -1.36 -2.01 0.04; Ru -1.37 -0.36 -2.03; Ru 1.37 -0.36 -2.03; Ru -1.34 2.10 -0.94; Ru 1.34 2.10 -0.94; Ru 2.79 0.25 0.21; Ru -2.79 0.25 0.21; Ru 0.00 2.75 1.40; Ru 0.00 -2.64 -2.15; Ru 0.00 1.49 -3.29; Ru -1.35 -1.99 2.70; Ru 1.35 -1.99 2.70; Ru -2.72 0.25 2.55; Ru 2.72 0.25 2.55; Ru 2.70 2.72 1.38; Ru -2.71 2.72 1.38; Ru 0.00 -3.86 1.37; Ru 2.71 -2.65 -2.15; Ru -2.71 -2.65 -2.15; Ru 0.00 -1.00 -4.25; Ru 0.00 4.34 -0.81; Ru -1.34 2.12 3.71; Ru 1.34 2.12 3.71; Ru 2.70 1.50 -3.30; Ru -2.70 1.50 -3.30; Ru 4.05 -2.01 0.03; Ru 4.06 -0.36 -2.03; Ru -4.06 2.12 -1.02; Ru 2.70 -3.84 1.38; Ru -1.34 -0.33 4.72; Ru 1.34 -0.33 4.72; Ru -1.35 3.73 -3.10; Ru 1.35 3.73 -3.10; Ru -2.70 -0.99 -4.24; Ru 2.70 -0.99 -4.24; Ru -2.70 4.33 -0.83; Ru 4.06 -1.99 2.70; Ru 0.00 -2.63 4.88; Ru 0.00 4.37 3.57; Ru -1.36 -3.26 -4.43; Ru 1.35 -3.26 -4.44; Ru 1.35 0.87 -5.55; Ru -1.35 0.87 -5.55; Ru -4.06 2.11 3.74; Ru -2.70 -2.62 4.88; Ru 2.70 -2.62 4.88; Ru 0.00 3.12 -5.36; Ru 0.00 1.50 6.02; Ru -2.70 4.35 3.57; Ru 4.06 -0.35 4.75; Ru -4.05 3.74 -3.12; Ru -2.70 1.50 6.02; Ru 2.70 1.50 6.02; Ru -2.70 3.13 -5.36; Ru 5.42 -3.84 1.38; Ru 4.05 -3.26 -4.43; Ru -1.35 -1.62 -6.50; Ru 1.36 -1.62 -6.50; Ru -4.06 0.87 -5.55; Ru -5.41 4.33 -0.83; Ru 0.00 -0.99 6.97; Ru -1.35 3.75 5.84; Ru 1.35 3.76 5.84; Ru -2.70 -0.98 6.98; Ru 2.70 -0.98 6.98; Ru 0.00 -3.87 -6.68; Ru 0.00 0.23 -7.78; Ru -5.41 4.35 3.57; Ru 4.06 -1.62 -6.50; Ru -1.35 -3.24 7.17; Ru 1.35 -3.24 7.17; Ru -4.05 3.75 5.85; Ru -1.35 2.51 -7.65; Ru 1.35 2.51 -7.65; Ru 2.71 -3.87 -6.68; Ru -5.41 3.13 -5.36; Ru -2.70 0.23 -7.78; Ru 2.70 0.23 -7.78; Ru 1.35 0.88 8.28; Ru -1.35 0.88 8.28; Ru 0.00 3.14 8.09; Ru 4.06 -3.24 7.17; Ru -4.05 2.51 -7.64; Ru 0.00 -2.23 -8.80; Ru -2.70 3.14 8.09; Ru -4.06 0.88 8.28; Ru 5.40 -3.87 -6.68; Ru -1.35 -1.61 9.24; Ru 1.35 -1.61 9.24; Ru -2.70 -2.23 -8.80; Ru 2.71 -2.23 -8.80; Ru 0.00 4.36 -8.96; Ru 0.00 1.87 -9.84; Ru -1.35 -0.37 -9.99; Ru 1.35 -0.37 -9.99; Ru 0.00 -3.86 9.42; Ru 4.06 -1.61 9.24; Ru -5.41 3.14 8.09; Ru -2.71 4.36 -8.96; Ru -2.70 1.87 -9.84; Ru 2.71 1.87 -9.84; Ru 0.00 0.24 10.51; Ru 2.70 -3.86 9.42; Ru 1.35 2.52 10.38; Ru -1.35 2.52 10.38; Ru 4.06 -0.37 -9.99; Ru -2.70 0.24 10.51; Ru 2.71 0.24 10.51; Ru -5.41 4.36 -8.96; Ru -4.05 2.52 10.38; Ru 5.41 -3.86 9.42; Ru -1.35 -2.83 -11.17; Ru 1.35 -2.83 -11.17; Ru 0.00 -2.23 11.53; Ru -1.35 3.74 -11.17; Ru 1.35 3.74 -11.17; Ru 2.70 -2.23 11.53; Ru -2.70 -2.23 11.53; Ru 4.06 -2.83 -11.17; Ru -1.35 -0.37 -12.34; Ru 1.35 -0.37 -12.34; Ru -4.05 3.74 -11.17; Ru 0.00 4.37 11.70; Ru 0.00 1.87 -12.50; Ru -2.71 4.37 11.70; Ru -2.70 1.87 -12.50; Ru 2.71 1.87 -12.50; Ru 4.06 -0.37 -12.34; Ru -5.41 4.37 11.69"}, "run_times": ["relaxations with the learned potential PET-MAD, which propose the guest's sites, 3 runs (96 to 132 atoms): 98 to 296 s each on 16 vCPUs (AMD EPYC).", "r²SCAN relaxation, 12 runs (96 to 133 atoms): 79 to 762 s each on 8 vCPUs (AMD EPYC, AMD EPYC 9755, Intel Xeon).", "r²SCAN single point, with a search for lower electronic states, in the DFT code, 2 runs (96 atoms): 659 to 876 s each on 8 vCPUs (AMD EPYC).", "PBEsol stresses of the perfect crystal, for its lattice, in the DFT code (2 atoms): 13 s on 16 vCPUs (AMD EPYC).", "PBEsol single point, with a search for lower electronic states, in the DFT code, 2 runs (96 atoms): 295 to 444 s each on 8 vCPUs (AMD EPYC).", "RPBE stresses of the perfect crystal, for its lattice, in the DFT code (2 atoms): 13 s on 16 vCPUs (AMD EPYC).", "RPBE single point, with a search for lower electronic states, in the DFT code, 2 runs (96 atoms): 255 to 619 s each on 8 vCPUs (AMD EPYC).", "r²SCAN single point, with a search for lower electronic states, in the DFT code, 8 runs (132 to 133 atoms): 961 to 2,326 s each on 16 vCPUs (AMD EPYC, Intel Xeon).", "PBEsol single point, with a search for lower electronic states, in the DFT code (132 atoms): 399 s on 16 vCPUs (Intel Xeon).", "PBEsol single point, with a search for lower electronic states, in the DFT code, 2 runs (132 atoms): 21 to 32 s each on one H200.", "RPBE single point, with a search for lower electronic states, in the DFT code (132 atoms): 424 s on 16 vCPUs (Intel Xeon).", "RPBE single point, with a search for lower electronic states, in the DFT code, 2 runs (132 atoms): 25 to 38 s each on one H200.", "r²SCAN relaxation, 5 runs (132 to 133 atoms): 338 to 433 s each on 16 vCPUs (AMD EPYC, Intel Xeon).", "r²SCAN relaxation, 3 runs (132 atoms): 18 to 23 s each on one H100.", "r²SCAN single point, with a search for lower electronic states, in the DFT code, in which at least one calculation stopped for want of memory (132 atoms): 4,248 s on 16 vCPUs (AMD EPYC).", "r²SCAN single point, with a search for lower electronic states, in the DFT code (132 atoms): 178 s on one H200.", "r²SCAN single point, with a search for lower electronic states, in the DFT code, 2 runs (132 to 133 atoms): 156 to 210 s each on one H100.", "PBEsol single point, with a search for lower electronic states, in the DFT code, 2 runs (132 to 133 atoms): 33 to 37 s each on one H100.", "RPBE single point, with a search for lower electronic states, in the DFT code, 2 runs (132 to 133 atoms): 39 to 57 s each on one H100."]}